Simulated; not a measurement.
{"material": "P6₃/mmc Ti₂AlN(0001) on P4₂/mcm AgTaF₆(001)", "family": "metals on semiconductors and insulators", "design": {"substrate": "AgTaF6", "film": "Ti2AlN", "fit": 1}, "method": "One abrupt interface between two stoichiometric slabs in vacuum, at 0 K, with the film strained to the substrate. Indices are on the axes of each space group's standard setting. Each crystal was relaxed beforehand in r²SCAN+rVV10 in VASP. The learned potential PET-MAD ranked its faces and endings, and with D3 chose the arrangement, and but for magnetic metals and some other magnets set the film's thinning and inner displacements and each slab's far face, which DFT holds as they are. r²SCAN+rVV10 in our DFT code (PAW, 480 eV, dipole correction) relaxed up to 6 Å on each side of the interface, and the same atoms of each slab alone, for up to three pairs of endings. The values are those of the pair with the highest work of separation less the cost of its two cuts, which is the potential's less what the bare slabs gain in DFT. Band edges are those of the unstrained bulk crystals in HSE06, plus any spin–orbit shift from r²SCAN in VASP, lined up by the atoms' potentials in each slab's middle, and followed to the interface along any field there.", "check_against_measurements": {"summary": "The barriers were compared with published measurements on 249 pairs, whatever face was measured and with a pair's two barriers related by its measured gap, and were 0.45 eV off for electrons and 0.53 for holes (root mean square), with the largest misses on wide gaps. Their differences between two substrates under one metal beat predicting none, though for electrons only narrowly without the gaps of over 5 eV, but those between two metals on one substrate didn't: they were 0.44 eV off against 0.38, though 70% of those measured at 0.2 eV or more had the right sign. The works were compared with those of 62 pairs, mostly from liquid drops on ceramics or glass and then raised by 28% (the median by which the solid metals' calculated surface energies exceed their liquids' measured surface tensions), and were 0.76 J/m² too high on average, most of all on nitrides, SiC and diamond, and their differences were worse than predicting none (1.04 against 0.54 J/m²). The dipole is unchecked. Where two metals' barriers were calculated to differ by 0.65 eV or more, the measured difference was typically a third of that, so a ranking of metals is the calculation's, and may not hold in real contacts. The 25 electron barriers that were calculated at 0.6 eV or less, with 1.5 eV or more for holes, were 0.5 eV too low on average. About a fifth of the library was added after this comparison: most of its magnets, ordered alloys and semimetals, every crystal of over 24 atoms, and those with Pr, Nd or a noble gas. Eleven electron barriers with those metals, seven of them Cr's, were then 0.77 eV off, or 0.43 without Cr on BN, which was 2.2 eV too low. Three more were stopped unfinished.", "properties": {"electron barrier": {"bar": "missed, with an error in a change of substrate of 0.63 eV, against a bar of 0.40 and 1.31 for predicting no change", "least_change_taken_as_resolved": "0.65 eV"}, "hole barrier": {"bar": "missed, with an error in a change of substrate of 0.80 eV, against a bar of 0.40 and 1.71 for predicting no change", "least_change_taken_as_resolved": "0.8 eV"}}, "failed": {"a barrier's change between two metals on one substrate": "an error of 0.44 eV, against a bar of 0.40 and 0.38 for predicting no change", "work of separation": "an error in a change of 1.04 J/m², against a bar of 0.45 and 0.54 for predicting no change"}}, "known_limit": "Against measurements of liquid metals on crystals with a gap, this method's works of separation did worse than predicting no change. They are those of ideal, clean faces, and can be many times the measured ones, above all on diamond, SiC and nitrides.", "warnings": ["Nothing tests how far the two crystals would react in time, or whether this interface could be grown. Other faces, endings or oxygen contents can give very different values."], "caution": "Some of these results are doubtful; see the notes after them.", "substrate": {"formula": "AgTaF6", "space_group": "P4_2/mcm", "lattice_lengths_A": [4.951, 4.951, 9.277], "face": "(001)", "cells_in_the_ending": 2, "outer_planes_before_relaxing": "Ag, F₄ at 1.0 Å, Ta₂F₄ at 2.3 Å", "on_the_relaxed_bare_face": "each element's outermost atom lies at a depth of 0.0 Å for F, 0.3 Å for Ag and 1.5 Å for Ta", "hse06_gap_eV": 5.2, "r2scan_rvv10_gap_without_spin_orbit_coupling_eV": 3.81, "spin_orbit_coupling_included": true, "bare_ionisation_energy_eV": 8.25, "bare_electron_affinity_eV": 3.05}, "film": {"formula": "Ti2AlN", "space_group": "P6_3/mmc", "lattice_lengths_A": [2.975, 2.975, 13.605], "face": "(0001)", "cells_in_the_ending": 1, "outer_planes_before_relaxing": "Ti, N at 1.2 Å, Ti at 2.3 Å", "on_the_relaxed_bare_face": "each element's outermost atom lies at a depth of 0.0 Å for Ti, 1.2 Å for N and 4.7 Å for Al", "note": "The lattice lengths are the unstrained crystal's, and the bare levels the strained film's.", "bare_work_function_eV": 4.97}, "fit": "14 cells of Ti₂AlN(0001) on 4 of AgTaF₆(001), with [1-100] along [100], in 98.0 Å² and 240 atoms; the film is strained by −3.9% and −4.9% in the plane and +2.6% along its normal", "values": {"electron_barrier_eV": 1.06, "hole_barrier_eV": 4.14, "work_of_separation_J_per_m2": 1.84, "shortest_distance_across_A": 2.02, "interface_dipole_eV": 0.86}, "standard_errors": {}, "definitions": {"electron_barrier_eV": "The substrate's conduction edge less the Fermi level.", "hole_barrier_eV": "The Fermi level less the substrate's valence edge.", "work_of_separation_J_per_m2": "The energy to part the interface into two relaxed slabs, with the film still strained.", "shortest_distance_across_A": "The shortest distance between an atom of the substrate and one of the film.", "interface_dipole_eV": "How far joining raises the film's levels against the substrate's, from where a common vacuum level puts them."}, "search": ["the learned potential PET-MAD, with D3's dispersion, relaxed 32 placings of 2 pairs of endings, and has a work of separation of 2.46 J/m² for this one", "AgTaF₆(001) is made neutral by a partly filled outer plane, and ends, before relaxing and in 2 cells of its face, in Ag, F₄ at 1.0 Å, Ta₂F₄ at 2.3 Å", "Ti₂AlN ends, before relaxing and in one cell of its face, in Ti, N at 1.2 Å, Ti at 2.3 Å"], "other_endings": [], "bonding": "shortest distance across 2.02 Å (Ti–F, the film's atom first); contacts within 1.17 times their covalent radii and 0.7 Å of both atoms' shortest: Ti–F 19.4 per nm² at 2.02–2.36 Å, Ti–Ag 4.1 per nm² at 2.57–2.87 Å, Ti–Ta 1.0 per nm² at 3.48 Å", "structure": {"cell_A": [[4.951, 0.0, 0.0], [0.0, 19.803, 0.0], [0.0, 0.0, 44.8]], "symbols": "Ag F F F F Ta F F Ta F F F F F F Ag Ag F F F F Ta F F Ta F F F F F F Ag Ag F F F F Ta F F Ta F F F F F F Ag Ag F F F F Ta F F Ta F F F F F F Ag Ag F F F F Ta F F Ta F F F F F F Ag Ag F F F F Ta F F Ta F F F F F F Ag Ag F F F F Ta F F Ta F F F F F F Ag Ag F F F F Ta F F Ta F F F F F F Ag Al Ti N Ti Al Ti N Ti Al Ti N Ti Al Ti N Ti Al Ti N Ti Al Ti N Ti Al Ti N Ti Al Ti N Ti Al Ti N Ti Al Ti N Ti Al Ti N Ti Al Ti N Ti Al Ti N Ti Al Ti N Ti Al Ti N Ti Al Ti N Ti Al Ti N Ti Al Ti N Ti Al Ti N Ti Al Ti N Ti Al Ti N Ti Al Ti N Ti Al Ti N Ti Al Ti N Ti Al Ti N Ti Al Ti N Ti Al Ti N Ti Al Ti N Ti", "substrate_atoms": 128, "positions_from_the_learned_potential_A": [[4.94, 19.77, 7.31], [3.44, 8.21, 7.27], [1.56, 6.42, 7.37], [3.38, 3.41, 7.37], [1.52, 1.6, 7.3], [2.57, 7.23, 8.71], [1.3, 8.68, 8.87], [3.93, 5.93, 8.78], [2.38, 2.61, 8.73], [1.01, 3.9, 8.8], [3.67, 1.17, 8.89], [1.63, 6.36, 10.1], [3.62, 8.28, 9.94], [1.35, 1.55, 9.97], [3.32, 3.49, 10.1], [4.92, 19.78, 11.11], [4.94, 4.94, 11.09], [1.52, 8.39, 12.08], [3.44, 6.47, 12.08], [1.52, 3.44, 12.08], [3.44, 1.52, 12.08], [2.48, 7.43, 13.42], [3.83, 8.78, 13.42], [1.12, 6.07, 13.42], [2.48, 2.48, 13.42], [3.83, 3.83, 13.42], [1.12, 1.12, 13.42], [3.44, 6.47, 14.76], [1.52, 8.39, 14.76], [3.44, 1.52, 14.76], [1.52, 3.44, 14.76], [0.0, 0.0, 15.74], [0.0, 4.95, 15.74], [3.44, 8.39, 16.72], [1.52, 6.47, 16.72], [3.44, 3.44, 16.72], [1.52, 1.52, 16.72], [2.48, 7.43, 18.06], [1.12, 8.78, 18.06], [3.83, 6.07, 18.06], [2.48, 2.48, 18.06], [1.12, 3.83, 18.06], [3.83, 1.12, 18.06], [1.55, 6.44, 19.43], [3.4, 8.39, 19.44], [1.53, 1.55, 19.43], [3.36, 3.42, 19.5], [0.19, 19.57, 20.32], [0.29, 4.54, 20.24], [1.6, 8.15, 21.53], [4.18, 6.78, 21.5], [1.37, 2.45, 21.89], [3.95, 1.37, 21.63], [2.67, 7.06, 22.57], [3.59, 8.3, 23.83], [1.83, 5.47, 21.99], [2.65, 1.5, 23.01], [3.43, 3.31, 22.95], [1.94, 0.01, 22.02], [3.46, 5.85, 23.95], [1.26, 7.11, 23.96], [3.89, 0.14, 23.85], [1.28, 0.38, 24.35], [0.57, 3.47, 23.9], [4.94, 9.87, 7.31], [3.44, 18.12, 7.27], [1.56, 16.32, 7.37], [3.38, 13.31, 7.37], [1.52, 11.5, 7.3], [2.57, 17.13, 8.71], [1.3, 18.58, 8.87], [3.93, 15.83, 8.78], [2.38, 12.51, 8.73], [1.01, 13.8, 8.8], [3.67, 11.07, 8.89], [1.63, 16.26, 10.1], [3.62, 18.18, 9.94], [1.35, 11.45, 9.97], [3.32, 13.4, 10.1], [4.92, 9.88, 11.11], [4.94, 14.84, 11.09], [1.52, 18.29, 12.08], [3.44, 16.37, 12.08], [1.52, 13.34, 12.08], [3.44, 11.42, 12.08], [2.48, 17.33, 13.42], [3.83, 18.68, 13.42], [1.12, 15.97, 13.42], [2.48, 12.38, 13.42], [3.83, 13.73, 13.42], [1.12, 11.02, 13.42], [3.44, 16.37, 14.76], [1.52, 18.29, 14.76], [3.44, 11.42, 14.76], [1.52, 13.34, 14.76], [0.0, 9.9, 15.74], [0.0, 14.85, 15.74], [3.44, 18.29, 16.72], [1.52, 16.37, 16.72], [3.44, 13.34, 16.72], [1.52, 11.42, 16.72], [2.48, 17.33, 18.06], [1.12, 18.68, 18.06], [3.83, 15.97, 18.06], [2.48, 12.38, 18.06], [1.12, 13.73, 18.06], [3.83, 11.02, 18.06], [1.49, 16.4, 19.39], [3.4, 18.19, 19.5], [1.52, 11.42, 19.44], [3.45, 13.28, 19.44], [4.76, 10.07, 20.25], [4.55, 15.08, 20.15], [0.71, 17.53, 21.95], [3.59, 16.1, 22.23], [0.67, 11.58, 22.16], [2.93, 10.27, 21.9], [1.83, 16.38, 22.91], [2.71, 17.91, 24.14], [1.46, 15.08, 21.53], [2.24, 11.56, 23.22], [3.08, 12.94, 22.24], [1.43, 9.84, 23.94], [3.05, 15.64, 24.58], [0.47, 17.21, 24.46], [3.91, 10.76, 24.08], [3.08, 13.03, 24.58], [0.49, 14.07, 23.73], [4.69, 7.28, 37.53], [3.86, 8.7, 35.27], [3.03, 7.29, 34.06], [4.68, 7.29, 32.86], [3.85, 8.71, 30.61], [4.66, 7.3, 28.35], [3.02, 7.29, 27.14], [3.84, 8.67, 25.91], [4.69, 10.11, 37.53], [3.86, 11.53, 35.27], [3.03, 10.12, 34.06], [4.68, 10.12, 32.86], [3.85, 11.54, 30.61], [4.67, 10.11, 28.33], [3.03, 10.12, 27.1], [3.87, 11.55, 25.94], [2.22, 8.7, 37.53], [1.38, 10.12, 35.27], [0.55, 8.7, 34.06], [2.2, 8.7, 32.86], [1.37, 10.12, 30.61], [2.19, 8.71, 28.33], [0.53, 8.7, 27.15], [1.37, 10.13, 25.91], [4.69, 12.94, 37.53], [3.86, 14.36, 35.27], [3.03, 12.95, 34.06], [4.68, 12.95, 32.86], [3.85, 14.36, 30.61], [4.69, 12.94, 28.39], [3.04, 12.94, 27.2], [3.87, 14.35, 26.03], [2.22, 11.53, 37.53], [1.38, 12.95, 35.27], [0.55, 11.53, 34.06], [2.2, 11.53, 32.86], [1.37, 12.95, 30.61], [2.21, 11.52, 28.37], [0.56, 11.53, 27.17], [1.4, 12.9, 25.99], [4.69, 15.77, 37.53], [3.86, 17.19, 35.27], [3.03, 15.78, 34.06], [4.68, 15.78, 32.86], [3.85, 17.19, 30.61], [4.67, 15.8, 28.37], [3.02, 15.79, 27.15], [3.83, 17.18, 25.89], [2.22, 14.36, 37.53], [1.38, 15.77, 35.27], [0.55, 14.36, 34.06], [2.2, 14.36, 32.86], [1.37, 15.78, 30.61], [2.19, 14.37, 28.39], [0.55, 14.37, 27.18], [1.36, 15.74, 25.92], [4.69, 18.6, 37.53], [3.86, 0.21, 35.27], [3.03, 18.6, 34.06], [4.68, 18.61, 32.86], [3.85, 0.22, 30.61], [4.66, 18.6, 28.31], [3.02, 18.61, 27.05], [3.86, 0.27, 25.88], [2.22, 17.19, 37.53], [1.38, 18.6, 35.27], [0.55, 17.19, 34.06], [2.2, 17.19, 32.86], [1.37, 18.61, 30.61], [2.19, 17.21, 28.34], [0.54, 17.19, 27.09], [1.38, 18.59, 25.85], [4.69, 1.63, 37.53], [3.86, 3.04, 35.27], [3.03, 1.63, 34.06], [4.68, 1.63, 32.86], [3.85, 3.05, 30.61], [4.69, 1.6, 28.35], [3.04, 1.62, 27.18], [3.84, 3.03, 25.99], [2.22, 0.21, 37.53], [1.38, 1.63, 35.27], [0.55, 0.22, 34.06], [2.2, 0.22, 32.86], [1.37, 1.63, 30.61], [2.2, 0.19, 28.32], [0.56, 0.2, 27.08], [1.42, 1.66, 25.95], [4.69, 4.45, 37.53], [3.86, 5.87, 35.27], [3.03, 4.46, 34.06], [4.68, 4.46, 32.86], [3.85, 5.88, 30.61], [4.68, 4.45, 28.39], [3.05, 4.46, 27.23], [3.86, 5.83, 25.94], [2.22, 3.04, 37.53], [1.38, 4.46, 35.27], [0.55, 3.04, 34.06], [2.2, 3.05, 32.86], [1.37, 4.46, 30.61], [2.22, 3.03, 28.39], [0.56, 3.04, 27.2], [1.4, 4.46, 26.1], [2.22, 5.87, 37.53], [1.38, 7.29, 35.27], [0.55, 5.87, 34.06], [2.2, 5.87, 32.86], [1.37, 7.29, 30.61], [2.21, 5.89, 28.38], [0.55, 5.88, 27.22], [1.35, 7.27, 25.98]], "relaxed_positions_A": [[4.94, 19.77, 7.31], [3.44, 8.21, 7.27], [1.56, 6.42, 7.37], [3.38, 3.41, 7.37], [1.52, 1.6, 7.3], [2.57, 7.23, 8.71], [1.3, 8.68, 8.87], [3.93, 5.93, 8.78], [2.38, 2.61, 8.73], [1.01, 3.9, 8.8], [3.67, 1.17, 8.89], [1.63, 6.36, 10.1], [3.62, 8.28, 9.94], [1.35, 1.55, 9.97], [3.32, 3.49, 10.1], [4.92, 19.78, 11.11], [4.94, 4.94, 11.09], [1.52, 8.39, 12.08], [3.44, 6.47, 12.08], [1.52, 3.44, 12.08], [3.44, 1.52, 12.08], [2.48, 7.43, 13.42], [3.83, 8.78, 13.42], [1.12, 6.07, 13.42], [2.48, 2.48, 13.42], [3.83, 3.83, 13.42], [1.12, 1.12, 13.42], [3.44, 6.47, 14.76], [1.52, 8.39, 14.76], [3.44, 1.52, 14.76], [1.52, 3.44, 14.76], [0.0, 0.0, 15.74], [0.0, 4.95, 15.74], [3.44, 8.39, 16.72], [1.52, 6.47, 16.72], [3.44, 3.44, 16.72], [1.52, 1.52, 16.72], [2.48, 7.43, 18.06], [1.12, 8.78, 18.06], [3.83, 6.07, 18.06], [2.48, 2.48, 18.06], [1.12, 3.83, 18.06], [3.83, 1.12, 18.06], [1.58, 6.41, 19.4], [3.42, 8.41, 19.39], [1.48, 1.52, 19.36], [3.36, 3.43, 19.46], [0.23, 19.58, 20.43], [0.32, 4.31, 20.48], [1.6, 8.14, 21.45], [4.15, 6.7, 21.39], [1.5, 2.46, 21.81], [4.14, 1.47, 21.67], [2.66, 7.04, 22.49], [3.62, 8.3, 23.67], [1.78, 5.44, 21.99], [2.77, 1.56, 23.02], [3.48, 3.39, 22.91], [2.11, 0.03, 22.0], [3.51, 5.87, 23.88], [1.31, 7.2, 23.91], [3.97, 0.14, 23.81], [1.41, 0.38, 24.29], [0.7, 3.49, 23.81], [4.94, 9.87, 7.31], [3.44, 18.12, 7.27], [1.56, 16.32, 7.37], [3.38, 13.31, 7.37], [1.52, 11.5, 7.3], [2.57, 17.13, 8.71], [1.3, 18.58, 8.87], [3.93, 15.83, 8.78], [2.38, 12.51, 8.73], [1.01, 13.8, 8.8], [3.67, 11.07, 8.89], [1.63, 16.26, 10.1], [3.62, 18.18, 9.94], [1.35, 11.45, 9.97], [3.32, 13.4, 10.1], [4.92, 9.88, 11.11], [4.94, 14.84, 11.09], [1.52, 18.29, 12.08], [3.44, 16.37, 12.08], [1.52, 13.34, 12.08], [3.44, 11.42, 12.08], [2.48, 17.33, 13.42], [3.83, 18.68, 13.42], [1.12, 15.97, 13.42], [2.48, 12.38, 13.42], [3.83, 13.73, 13.42], [1.12, 11.02, 13.42], [3.44, 16.37, 14.76], [1.52, 18.29, 14.76], [3.44, 11.42, 14.76], [1.52, 13.34, 14.76], [0.0, 9.9, 15.74], [0.0, 14.85, 15.74], [3.44, 18.29, 16.72], [1.52, 16.37, 16.72], [3.44, 13.34, 16.72], [1.52, 11.42, 16.72], [2.48, 17.33, 18.06], [1.12, 18.68, 18.06], [3.83, 15.97, 18.06], [2.48, 12.38, 18.06], [1.12, 13.73, 18.06], [3.83, 11.02, 18.06], [1.43, 16.39, 19.32], [3.4, 18.18, 19.49], [1.51, 11.44, 19.4], [3.45, 13.28, 19.43], [4.74, 10.12, 20.47], [4.52, 15.05, 20.32], [0.77, 17.62, 21.79], [3.67, 16.25, 22.21], [0.52, 11.69, 22.16], [2.72, 10.41, 21.79], [1.88, 16.55, 22.84], [2.76, 17.92, 24.12], [1.61, 15.2, 21.49], [2.11, 11.63, 23.24], [2.95, 12.97, 22.18], [1.36, 9.83, 23.87], [3.08, 15.67, 24.51], [0.52, 17.31, 24.36], [3.78, 10.75, 24.04], [3.12, 13.06, 24.54], [0.58, 14.15, 23.66], [4.75, 7.3, 37.51], [3.91, 8.72, 35.25], [3.08, 7.31, 34.05], [4.73, 7.31, 32.84], [3.9, 8.72, 30.59], [4.7, 7.32, 28.29], [3.07, 7.31, 27.05], [3.89, 8.73, 25.8], [4.75, 10.13, 37.51], [3.91, 11.55, 35.25], [3.08, 10.13, 34.05], [4.73, 10.14, 32.84], [3.9, 11.55, 30.59], [4.71, 10.13, 28.29], [3.07, 10.14, 27.04], [3.95, 11.58, 25.88], [2.27, 8.72, 37.51], [1.44, 10.13, 35.25], [0.61, 8.72, 34.05], [2.26, 8.72, 32.84], [1.43, 10.14, 30.59], [2.25, 8.73, 28.28], [0.58, 8.72, 27.08], [1.4, 10.16, 25.87], [4.75, 12.96, 37.51], [3.91, 14.38, 35.25], [3.08, 12.96, 34.05], [4.73, 12.96, 32.84], [3.9, 14.38, 30.59], [4.74, 12.96, 28.35], [3.1, 12.96, 27.16], [3.92, 14.37, 25.96], [2.27, 11.54, 37.51], [1.44, 12.96, 35.25], [0.61, 11.55, 34.05], [2.26, 11.55, 32.84], [1.43, 12.97, 30.59], [2.26, 11.53, 28.33], [0.61, 11.55, 27.14], [1.46, 12.94, 25.96], [4.75, 15.79, 37.51], [3.91, 17.21, 35.25], [3.08, 15.79, 34.05], [4.73, 15.79, 32.84], [3.9, 17.21, 30.59], [4.74, 15.82, 28.32], [3.08, 15.8, 27.12], [3.91, 17.18, 25.85], [2.27, 14.37, 37.51], [1.44, 15.79, 35.25], [0.61, 14.38, 34.05], [2.26, 14.38, 32.84], [1.43, 15.8, 30.59], [2.26, 14.39, 28.34], [0.61, 14.38, 27.15], [1.4, 15.75, 25.9], [4.75, 18.62, 37.51], [3.91, 0.23, 35.25], [3.08, 18.62, 34.05], [4.73, 18.62, 32.84], [3.9, 0.24, 30.59], [4.72, 18.64, 28.27], [3.1, 18.64, 27.01], [3.94, 0.32, 25.83], [2.27, 17.2, 37.51], [1.44, 18.62, 35.25], [0.61, 17.21, 34.05], [2.26, 17.21, 32.84], [1.43, 18.63, 30.59], [2.25, 17.23, 28.29], [0.61, 17.21, 27.06], [1.45, 18.63, 25.82], [4.75, 1.64, 37.51], [3.91, 3.06, 35.25], [3.08, 1.65, 34.05], [4.73, 1.65, 32.84], [3.9, 3.07, 30.59], [4.75, 1.63, 28.33], [3.1, 1.64, 27.15], [3.93, 3.05, 25.94], [2.27, 0.23, 37.51], [1.44, 1.65, 35.25], [0.61, 0.23, 34.05], [2.26, 0.23, 32.84], [1.43, 1.65, 30.59], [2.25, 0.22, 28.29], [0.61, 0.23, 27.04], [1.5, 1.69, 25.9], [4.75, 4.47, 37.51], [3.91, 5.89, 35.25], [3.08, 4.48, 34.05], [4.73, 4.48, 32.84], [3.9, 5.9, 30.59], [4.73, 4.48, 28.35], [3.1, 4.48, 27.16], [3.91, 5.85, 25.86], [2.27, 3.06, 37.51], [1.44, 4.48, 35.25], [0.61, 3.06, 34.05], [2.26, 3.06, 32.84], [1.43, 4.48, 30.59], [2.27, 3.05, 28.37], [0.62, 3.05, 27.17], [1.44, 4.47, 26.07], [2.27, 5.89, 37.51], [1.44, 7.3, 35.25], [0.61, 5.89, 34.05], [2.26, 5.89, 32.84], [1.43, 7.31, 30.59], [2.27, 5.91, 28.33], [0.59, 5.9, 27.17], [1.37, 7.29, 25.95]], "largest_force_eV_per_A": 0.104}, "notes_on_the_results": {"warnings": ["AgTaF₆'s bare levels, and so the dipole, are those of its partly filled plane, and may be far from a real surface's. So may the line-up, where the crystals hardly bond.", "The joined cell has rearranged, moving an atom of F in AgTaF₆ by 3.1 Å, and another search could end elsewhere.", "Alone, the slab of AgTaF₆ has rearranged, moving an atom of F by 1.2 Å. Its bare levels are that slab's, and the work is measured against it."]}, "run_times": ["structure search with the learned potential PET-MAD and D3 (240 atoms): 1,011 s on 16 vCPUs (AMD EPYC).", "r²SCAN+rVV10 potentials and edges of a bulk crystal in our DFT code (16 atoms): 7 s on 16 vCPUs (AMD EPYC).", "HSE06 band edges of a bulk crystal in our DFT code (16 atoms): 9 s on 16 vCPUs (AMD EPYC).", "r²SCAN+rVV10 relaxation of a slab in our DFT code, 3 runs (112 to 240 atoms): 61 to 2,409 s each on 16 vCPUs (AMD EPYC).", "r²SCAN+rVV10 single point of a slab in our DFT code (240 atoms): 324 s on 60 vCPUs (AMD EPYC).", "r²SCAN+rVV10 single point of a slab in our DFT code, 2 runs (112 to 128 atoms): 35 to 113 s each on 16 vCPUs (AMD EPYC)."]}